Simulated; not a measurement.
{"property": "nucleation of a metal on a surface: a small cluster, flat against heaped", "metal": "Mn", "atoms": 5, "substrate": "Mo(110)", "series": ["Mn clusters on Mo(110), by the number of atoms", "Clusters of 5 atoms on Mo(110), by the metal", "Clusters of 5 Mn atoms, by the substrate"], "slab": "The slab was cut from the bulk crystal, and its lowest 48 atoms are held. Its cell has 96 atoms.", "method": "Plane-wave PAW DFT, with a dipole correction, a 3×3 k-mesh and 0.15 eV of Gaussian smearing, from which the energies are extrapolated to none. r²SCAN+rVV10 (cutoff 510 eV) chose the structures. RPBE (420 eV) and PBEsol (420 eV) relaxed those again wherever they give a value, with no wider search. Each of these has its own lattice constant. In the DFT code each final energy had a search for lower electronic states with collinear spins, which doesn't try every magnetic order. There is no spin–orbit, zero-point or thermal term, and no vibrations were calculated. The free atom is in each method's lowest state, which needn't be the real atom's.", "search": "The learned potentials PET-MAD-S v1.6.0 and PET-OMat-S v1.0.0 (with D3) relaxed 200 random, grown and altered starts, and any that split or came within 4.3 Å of its periodic image was dropped. r²SCAN+rVV10 at 450 eV on a 2×2 k-mesh shifted off Γ began to relax 18 of their low structures, and went on with 8, of which 2 had the full settings. A potential also chose some of the relaxations' steps, but every structure here ends on DFT's own forces (at most 0.06 eV/Å, or 0.08 in the other relaxed methods).", "definitions": "A cluster is heaped if an atom sits on top of others, or stands over 1.2 Å above one and clearly further from the slab, so an upright one counts. Any other is called flat, and can be tilted, puckered or even three-dimensional. Either may be a saddle. One under which a bond of the slab has parted counts apart, as reacted. Reactions, alloying and defects weren't searched for. But for their difference, the energies are of the lower of flat and heaped, and a positive binding is a gain.", "known_errors": "This method missed our own marks against measurements. In r²SCAN+rVV10, dimers' binding on metals had a median error of 47% (0.09 eV; always guessing the measured median gives 34%), too strong in 6 of 14, with the right sign in 10 of 11 changes over 0.1 eV. Lone atoms' binding, nearly all on metals, had a median error of 26% (0.53 eV; always guessing the measured median gives 15%), too strong in 21 of 26, with the right sign in 48 of 62 changes over 0.1 eV. Whether the flat cluster of six is the lower gave the observed wetting in 50 of 59 pairs, and wrongly said 'wets' in 9 and 'does not wet' in 0, while guessing that metals alone are wetted gets 50. No nitride, silica or passivated face was among these. A search of twice the effort from another seed, on 25 random pairs of this sort, ended over 0.1 eV lower for 8 of 129 structures and as much higher for 1 (by at most 1.2 eV, or 11% of that one's binding against free atoms). It found 6 forms that the first hadn't, and missed 3. With a denser mesh (and a metal one layer thicker) or a wider sheet, the binding per atom of 12 clusters of four against free atoms moved by at most 0.09 eV (2%). Heaped less flat moved by at most 0.11 eV (10% of its mean size), but for one case whose new search missed the lowest heap, by 2.0 eV.", "energies_eV": {"heaped less flat, for the whole cluster (positive if flat is lower)": {"r²SCAN+rVV10": 1.38, "RPBE": 1.05, "PBEsol": 1.02}, "binding per atom, against lone adatoms": {"r²SCAN+rVV10": 0.27, "RPBE": 0.27, "PBEsol": 0.39}, "binding of the last atom, against a lone adatom": {"r²SCAN+rVV10": 0.43, "RPBE": 0.39, "PBEsol": 0.51}, "binding per atom, against free atoms": {"r²SCAN+rVV10": 3.58, "RPBE": 3.12, "PBEsol": 4.09}, "binding against two clusters, of 3 and 2 atoms": {"r²SCAN+rVV10": 0.64, "RPBE": 0.58, "PBEsol": 0.71}}, "agreement_on_the_sign": {"heaped less flat, for the whole cluster (positive if flat is lower)": "all 3 methods agree", "binding per atom, against lone adatoms": "all 3 methods agree"}, "structures_in_r²SCAN+rVV10": {"surface_cell_ang": [[10.89, -7.7], [7.26, 10.27]], "flat": {"shape": "planar", "raised_atoms": 0, "distances_between_neighbours_ang": [2.75, 2.75, 2.77, 2.8, 2.8, 3.03, 3.05], "each_atom's_nearest_in_the_slab_ang": ["Mo 2.58, Mo 2.68", "Mo 2.58, Mo 2.66", "Mo 2.63, Mo 2.64, Mo 2.93", "Mo 2.58, Mo 2.69", "Mo 2.56, Mo 2.66"], "heights_over_the_clean_slab's_highest_atom_but_H_ang": [2.12, 2.11, 2.12, 2.15, 2.1], "largest_move_of_a_slab_atom_but_H_ang": 0.08, "bader_charge_e": 0.76, "atoms'_Hirshfeld_moments_muB": [4.1, -4.3, -4.2, -4.3, 4.2], "moment_of_the_cell_muB": -4.0, "work_function_eV": 4.2, "binding_within_the_cluster_lifted_off_and_frozen_eV": 4.44, "binding_of_that_frozen_cluster_to_the_slab_eV": 13.47, "distance_to_its_periodic_image_ang": 8.2, "atoms_from_its_middle_ang": ["Mn 0.11 0.98 0.00", "Mn 2.89 1.01 -0.01", "Mn -2.63 1.07 0.00", "Mn 1.21 -1.54 0.03", "Mn -1.58 -1.53 -0.02"], "nearest_slab_atoms_ang": ["Mo -0.71 -0.28 -2.09", "Mo 2.03 -0.28 -2.07", "Mo -3.46 -0.32 -2.07", "Mo -1.58 2.33 -2.07", "Mo 3.87 2.31 -2.12", "Mo -2.53 -2.88 -2.11", "Mo 1.15 2.34 -2.07", "Mo 0.19 -2.89 -2.06", "Mo -4.32 2.28 -2.07", "Mo 2.92 -2.86 -2.08", "Mo 4.76 -0.27 -2.08"]}, "heaped": {"shape": "three-dimensional", "raised_atoms": 1, "distances_between_neighbours_ang": [2.57, 2.57, 2.8, 2.8, 2.83, 2.83, 2.83, 2.83], "each_atom's_nearest_in_the_slab_ang": ["Mo 2.54, Mo 2.67", "Mo 2.64, Mo 2.64, Mo 3.03, Mo 3.03", "Mo 2.54, Mo 2.67", "Mo 3.83", "Mo 2.64, Mo 2.64, Mo 3.03, Mo 3.03"], "heights_over_the_clean_slab's_highest_atom_but_H_ang": [2.05, 2.15, 2.05, 3.89, 2.15], "largest_move_of_a_slab_atom_but_H_ang": 0.1, "bader_charge_e": 0.6, "atoms'_Hirshfeld_moments_muB": [4.0, 4.2, 4.0, -4.4, 4.2], "moment_of_the_cell_muB": 10.7, "work_function_eV": 4.13, "binding_within_the_cluster_lifted_off_and_frozen_eV": 5.37, "binding_of_that_frozen_cluster_to_the_slab_eV": 11.17, "distance_to_its_periodic_image_ang": 8.9, "atoms_from_its_middle_ang": ["Mn -1.03 -1.46 -0.41", "Mn 1.79 -1.27 -0.31", "Mn 1.03 1.46 -0.41", "Mn 0.00 0.00 1.43", "Mn -1.79 1.27 -0.31"], "nearest_slab_atoms_ang": ["Mo -1.86 -2.63 -2.51", "Mo 1.86 2.63 -2.51", "Mo -2.74 -0.06 -2.38", "Mo 0.86 -2.60 -2.38", "Mo 2.74 0.06 -2.38", "Mo -0.86 2.60 -2.38", "Mo 0.00 0.00 -2.39", "Mo -3.59 2.54 -2.39", "Mo 3.59 -2.54 -2.39"]}}, "lone_adatom": {"binding_against_the_free_atom_eV": {"r²SCAN+rVV10": 3.31, "RPBE": 2.85, "PBEsol": 3.7}, "in_r²SCAN+rVV10": {"each_atom's_nearest_in_the_slab_ang": ["Mo 2.61, Mo 2.62, Mo 2.99, Mo 2.99"], "heights_over_the_clean_slab's_highest_atom_but_H_ang": [2.07], "largest_move_of_a_slab_atom_but_H_ang": 0.05, "bader_charge_e": 0.24, "atoms'_Hirshfeld_moments_muB": [4.4], "moment_of_the_cell_muB": 3.6, "work_function_eV": 4.46}}, "free_atom's_unpaired_electrons": {"r²SCAN+rVV10": 5.0, "RPBE": 5.0, "PBEsol": 5.0}, "clean_slab_in_r²SCAN+rVV10": {"work_function_eV": 4.75}, "other_runs": "Those of the lone adatom, the clean slab and the other references are in this pair's record of two atoms, and each smaller cluster's in its own.", "run_times": ["search for a cluster's structures on the learned potential PET-MAD-S v1.6.0 (101 atoms): 506 s on 8 vCPUs (Intel Xeon).", "search for a cluster's structures on the learned potential PET-OMat-S v1.0.0 (101 atoms): 461 s on 8 vCPUs (AMD EPYC).", "r²SCAN+rVV10 points of a first look at a cluster (first steps chosen on PET-MAD-S v1.6.0, corrected to them), in the DFT code, 11 runs (101 atoms): 316 to 1,917 s each on 16 vCPUs (AMD EPYC, AMD EPYC 9755, Intel Xeon, Intel Xeon 6975P-C, Intel Xeon Platinum 8488C).", "r²SCAN+rVV10 points of a first look at a cluster (first steps chosen on PET-OMat-S v1.0.0, corrected to them), in the DFT code, 7 runs (101 atoms): 374 to 921 s each on 16 vCPUs (AMD EPYC, AMD EPYC 9755, Intel Xeon).", "r²SCAN+rVV10 points that relax a cluster (first steps chosen on PET-OMat-S v1.0.0, corrected to them), in the DFT code, 3 runs (101 atoms): 717 to 1,672 s each on 16 vCPUs (AMD EPYC, Intel Xeon, Intel Xeon 6975P-C).", "r²SCAN+rVV10 points that relax a cluster (first steps chosen on PET-MAD-S v1.6.0, corrected to them), in the DFT code, 5 runs (101 atoms): 539 to 2,478 s each on 16 vCPUs (AMD EPYC, AMD EPYC 9755, Intel Xeon Platinum 8375C).", "r²SCAN+rVV10 points that relax a cluster, with the search for lower states (first steps chosen on PET-OMat-S v1.0.0, corrected to them), in the DFT code, 2 runs (101 atoms): 2,288 to 3,277 s each on 32 vCPUs (Intel Xeon).", "RPBE points that relax a cluster, with the search for lower states (first steps chosen on PET-OMat-S v1.0.0, corrected to them), in the DFT code, 2 runs (101 atoms): 3,395 to 4,874 s each on 32 vCPUs (Intel Xeon).", "PBEsol points that relax a cluster, with the search for lower states (first steps chosen on PET-OMat-S v1.0.0, corrected to them), in the DFT code, 2 runs (101 atoms): 1,270 to 2,117 s each on 32 vCPUs (Intel Xeon).", "r²SCAN+rVV10 single points of a cluster lifted off its slab, with the search for lower states, in the DFT code, 2 runs (5 atoms): 427 to 1,779 s each on 8 vCPUs (Intel Xeon)."]}